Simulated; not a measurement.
{"subject": "a clean grain boundary", "material": "TaN (WC type)", "boundary": "(40-43) twin boundary", "method": "Plane-wave PAW DFT in our DFT code, at 0 K, without vibrations or spin–orbit coupling. The cell is a periodic bicrystal of 92 atoms, with two equivalent boundaries about 13 Å apart. r²SCAN relaxed its atoms (to 0.01 eV/Å, from a shaken start in place of the program's test for saddles) and its third vector, with the other two held at r²SCAN's bulk lattice. The boundary's energy is the bicrystal's excess over the perfect crystal, on the same k-points in the plane. The work of separation is the energy to part one boundary into two faces in the same repeat, so it has no plastic work and no larger reconstruction. The faces are as the cut leaves them, and may keep part of the boundary. r²SCAN relaxed the faces on a coarser mesh, and their energy is on the bicrystal's. The values in PBEsol and RPBE are single points on r²SCAN's structures, scaled evenly to each method's own bulk volume. The bicrystal's mesh has 88 k-points, a Gaussian smearing of 0.15 eV is extrapolated to none, and the smooth cutoff's middle is 510 eV in r²SCAN, 480 eV in PBEsol and 480 eV in RPBE. The search for lower electronic states was on for these energies.", "search": "Potentials only proposed the structures. 6,974 trials, many with annealing, varied the grains' slide and the boundary's number of atoms, in repeats of up to 2 coincidence cells, at the crystal's own composition. Most ran on the learned potential NEP89, and the learned potential PET-MAD ranked the best. The first two searches, which were independent, did not end on the same energy. r²SCAN relaxed 4 candidates, and this is the lowest that ended soundly, or the simplest within 0.003 J/m² plus 0.7% of it. The cut is the weakest that the potential found among 75 flat and wavy ones, with the two weakest compared in r²SCAN.", "lab_check": "Our energies of conducting compounds' boundaries have no lab check, as we found no usable measurement.", "our_tests": "These are of samples from all our crystals. Of 62 boundaries searched again, about three times as long and from other seeds, 4 fell by 3 to 5% in energy and no other by over 1%. In 30, grains 1.7 times as thick changed the energy by 1.3% on average (at most 6.5%), and the excess volume by 0.03 Å (10% of its mean). Relaxing 13 again, with no symmetry and the program's own tolerances and test for saddles, left 12 within 0.5%, while one grain of the other transformed. On six, VASP's r²SCAN was within 3% of our DFT code's in the work of separation, and in the energy within 4%, or 0.003 J/m² for a twin of 0.02.", "doubts": ["Its work of separation is an upper bound, as a larger repeat or a further search may find a weaker cut.", "Some of these results are doubtful; see the notes after them."], "geometry": {"relation": "The upper grain is the lower one turned by 180° about the boundary's normal.", "disorientation_deg": 67, "lower_grain's_directions": {"x": "[1-210]", "y": "[30-3-8]"}, "r²SCAN_lattice_constants_A": [2.937, 2.937, 2.885], "in_series": ["twins by 180° on planes through [1-210], at 113° (twice the plane's angle to (0001))", "twins by 180° about the boundary's normal"]}, "boundary_energy_J_m2": {"r²SCAN": 2.746, "PBEsol": 2.799, "RPBE": 2.288}, "work_of_separation_J_m2": {"r²SCAN": 4.02, "PBEsol": 4.2, "RPBE": 3.34}, "agreement": "The methods agree on the sign of the boundary's energy, and span 19% of r²SCAN's value. The methods agree on the sign of the work of separation, and span 21% of r²SCAN's value.", "r²SCAN_plain_faces": {"about": "r²SCAN relaxed the perfect crystal's slab, 14 Å thick or more and in its smallest repeat, at the flat cut on this plane that the potential found weakest. Where the grains' planes differ, it's the mean of their two slabs. The work to those faces is the work of that cleaving less the boundary's energy.", "work_of_cleaving_the_perfect_crystal_J_m2": 6.43, "work_of_separation_to_those_faces_J_m2": 3.69}, "r²SCAN_form": {"about": "A bond joins unlike atoms within 2.78 Å, so any between like atoms go uncounted. An atom is disturbed if its nearest shells, of twelve or more atoms, lie, as a root mean square, over a tenth of the shortest bond from their places in either grain. A hole's radius is the distance from its middle to the nearest nucleus. Counts are for one boundary.", "excess_volume_A3_per_A2": 0.54, "repeat_in_coincidence_cells": 1, "repeat's_area_A2": 40.6, "the_boundary's_plane_is": "no mirror or glide plane", "disturbed_atoms_per_nm2": 54.2, "net_bonds_missing_per_nm2": 24.6, "bonds_cut_in_separation_per_nm2": 12.3, "shortest_distances_A": {"bicrystal": {"N–N": 2.6, "N–Ta": 2.0, "Ta–Ta": 2.74}, "bulk": {"N–N": 2.88, "N–Ta": 2.23, "Ta–Ta": 2.88}}, "roomiest_hole's_radius_A": {"bicrystal": 2.15, "bulk": 1.84}}, "r²SCAN_sites": {"about": "The 12 most disturbed of the boundary's unlike sites, and then the bulk's.", "columns": ["element", "height_over_the_boundary_A", "in_each_repeat", "bonds", "shortest_bond_A", "mean_bond_A", "voronoi_volume_A3", "bader_charge_e"], "rows": [["Ta", 0.04, 1, 5, 2.09, 2.16, 11.9, 1.64], ["Ta", 0.2, 1, 3, 2.0, 2.02, 14.3, 1.26], ["N", 0.21, 1, 4, 2.0, 2.04, 12.6, -1.63], ["N", 1.37, 1, 5, 2.11, 2.14, 11.2, -1.74], ["N", -2.2, 1, 5, 2.14, 2.22, 12.2, -1.62], ["Ta", -1.35, 1, 5, 2.13, 2.17, 12.1, 1.59], ["Ta", -2.28, 1, 5, 2.14, 2.21, 12.2, 1.45], ["Ta", 0.34, 1, 4, 2.11, 2.17, 13.1, 1.61], ["N", 0.9, 1, 6, 2.13, 2.3, 12.0, -1.68], ["N", 0.67, 1, 5, 2.13, 2.14, 10.9, -1.68], ["N", -1.72, 1, 5, 2.12, 2.18, 11.8, -1.68], ["Ta", 0.46, 1, 5, 2.03, 2.13, 11.2, 1.7], ["Ta", "bulk", null, 6, 2.23, 2.23, 10.8, 1.66], ["N", "bulk", null, 6, 2.23, 2.23, 10.8, -1.66]]}, "r²SCAN_other_forms": [{"repeat_in_coincidence_cells": 1, "boundary_energy_J_m2": 2.739, "excess_volume_A3_per_A2": 0.48}, {"repeat_in_coincidence_cells": 2, "boundary_energy_J_m2": 2.83, "excess_volume_A3_per_A2": 0.78}], "r²SCAN_structure": {"about": "The relaxed bicrystal, in Cartesian Å. One boundary lies at z = 12.74, and the other at about 0.", "cell": [[2.937, 0.0, 0.0], [1.468, 13.833, 0.0], [0.0, 0.0, 25.477]], "atoms": ["Ta 2.94 8.96 0.04", "Ta 2.94 11.79 0.20", "N 1.47 10.44 0.21", "Ta 1.47 6.28 0.34", "Ta 2.94 2.63 0.46", "N 1.47 1.07 0.67", "N 2.94 4.71 0.90", "N 1.47 8.12 1.37", "Ta 2.94 0.22 1.96", "N 2.94 12.46 2.14", "Ta 1.47 4.10 2.47", "N 2.94 2.42 2.64", "Ta 2.94 7.79 2.90", "N 1.47 6.16 3.16", "Ta 1.47 11.58 3.50", "N 2.94 9.93 3.63", "Ta 1.47 1.66 4.09", "N 1.47 13.78 4.15", "Ta 2.94 5.45 4.61", "N 1.47 3.79 4.71", "Ta 1.47 9.21 5.08", "N 2.94 7.57 5.19", "Ta 2.94 13.04 5.61", "N 1.47 11.37 5.67", "Ta 2.94 3.06 6.21", "N 1.47 1.37 6.27", "Ta 1.47 6.84 6.73", "N 2.94 5.18 6.83", "Ta 2.94 10.62 7.19", "N 1.47 8.97 7.32", "Ta 2.94 0.64 7.75", "N 2.94 12.79 7.79", "Ta 1.47 4.45 8.36", "N 2.94 2.77 8.43", "Ta 2.94 8.25 8.85", "N 1.47 6.60 8.95", "Ta 1.47 12.05 9.26", "N 2.94 10.37 9.42", "N 2.94 0.35 9.92", "Ta 1.47 2.02 9.93", "Ta 2.94 5.84 10.46", "N 1.47 4.29 10.54", "Ta 1.47 9.64 10.95", "N 2.94 8.09 11.02", "N 1.47 11.87 11.28", "Ta 2.94 13.42 11.39", "Ta 1.47 4.87 12.78", "Ta 1.47 2.04 12.94", "N 2.94 3.40 12.94", "Ta 2.94 7.55 13.08", "Ta 1.47 11.20 13.20", "N 2.94 12.76 13.41", "N 1.47 9.12 13.64", "N 2.94 5.71 14.11", "Ta 1.47 13.61 14.70", "N 1.47 1.37 14.88", "Ta 2.94 9.73 15.21", "N 1.47 11.42 15.38", "Ta 1.47 6.04 15.64", "N 2.94 7.67 15.90", "Ta 2.94 2.25 16.24", "N 1.47 3.90 16.36", "Ta 2.94 12.18 16.82", "N 2.94 0.05 16.88", "Ta 1.47 8.38 17.35", "N 2.94 10.05 17.45", "Ta 2.94 4.62 17.82", "N 1.47 6.26 17.93", "Ta 1.47 0.79 18.35", "N 2.94 2.46 18.41", "Ta 1.47 10.78 18.95", "N 2.94 12.46 19.01", "Ta 2.94 6.99 19.46", "N 1.47 8.65 19.57", "Ta 1.47 3.21 19.93", "N 2.94 4.87 20.05", "Ta 1.47 13.19 20.49", "N 1.47 1.04 20.53", "Ta 2.94 9.38 21.10", "N 1.47 11.06 21.16", "Ta 1.47 5.59 21.59", "N 2.94 7.23 21.69", "Ta 2.94 1.78 22.00", "N 1.47 3.47 22.16", "N 1.47 13.48 22.66", "Ta 2.94 11.81 22.66", "Ta 1.47 8.00 23.20", "N 2.94 9.55 23.28", "Ta 2.94 4.20 23.69", "N 1.47 5.75 23.76", "N 2.94 1.96 24.02", "Ta 1.47 0.42 24.13"]}, "notes_on_the_results": {"doubts": ["Few or none of the search's random starts led straight to this form, so a lower one may well exist.", "In r²SCAN, PBEsol and RPBE the cleaved cell is spin-polarised."]}, "run_times": ["search for the boundary's low forms, on the learned potential NEP89 (in LAMMPS) and the learned potential PET-MAD, 6 runs: 983 to 1,305 s each on 16 vCPUs (AMD EPYC, Intel Xeon).", "r²SCAN relaxation of the bulk, in our DFT code (2 atoms): 33 s on 16 vCPUs (AMD EPYC).", "r²SCAN relaxation of one form of the boundary, with single points of it and of the perfect crystal, in our DFT code, 3 runs (92 atoms): 719 to 1,958 s each on 16 vCPUs (AMD EPYC, Intel Xeon).", "r²SCAN relaxation of one form of the boundary, with single points of it and of the perfect crystal, in our DFT code (188 atoms): 2,653 s on 32 vCPUs (Intel Xeon).", "r²SCAN single points of the bicrystal and the perfect crystal, in our DFT code, in which at least one calculation stopped for want of memory: 3,360 s on 16 vCPUs (AMD EPYC 9755).", "r²SCAN single points of the bicrystal and the perfect crystal, in our DFT code (92 atoms): 4,256 s on 32 vCPUs (AMD EPYC).", "search for the weakest cut, on the learned potential PET-MAD (92 atoms): 102 s on 16 vCPUs (AMD EPYC).", "r²SCAN relaxation and single point of the cleaved cell, in our DFT code, 2 runs (92 atoms): 16,753 to 20,722 s each on 32 vCPUs (AMD EPYC).", "PBEsol relaxation of the bulk, in our DFT code (2 atoms): 27 s on 16 vCPUs (AMD EPYC).", "PBEsol single points of the bicrystal and the perfect crystal, in our DFT code (48 atoms): 62 s on one H100.", "PBEsol single point of the cleaved cell, in our DFT code (92 atoms): 221 s on one H100.", "RPBE relaxation of the bulk, in our DFT code (2 atoms): 26 s on 16 vCPUs (AMD EPYC).", "RPBE single points of the bicrystal and the perfect crystal, in our DFT code (48 atoms): 62 s on one H100.", "RPBE single point of the cleaved cell, in our DFT code (92 atoms): 263 s on one H100.", "r²SCAN single points of the bicrystal and the perfect crystal, in our DFT code, 2 runs (92 to 188 atoms): 170 to 196 s each on one H100.", "search for the perfect crystal's weakest flat cut, on the learned potential PET-MAD (54 atoms): 45 s on 8 vCPUs (AMD EPYC).", "r²SCAN relaxation and single point of the cleaved cell, in our DFT code (54 atoms): 399 s on one H100."]}